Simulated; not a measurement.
{"formula": "Fr3BeH5", "space_group": "I4/mcm", "property": "effective masses", "method": {"name": "r²SCAN without spin–orbit coupling or phonons, as the bare bands' conductivity masses, averaged over each edge's carriers at 300 K", "program": "The DFT code and BoltzTraP2 26.3.1", "known_error": "In our tests against HSE06 with spin–orbit coupling, r²SCAN's mean masses were 8% off for the electrons of 12 semiconductors and 13% off for the holes of nine, which were mostly too light."}, "notes": ["A carrier's mass is the harmonic mean over directions.", "The distance to the next band is the least at one k-point, among the states within 0.1 eV of the edge.", "Spin–orbit coupling on its heavy atoms can change the masses markedly.", "Coordinates of k are in the reciprocal axes of the conventional cell.", "The remaining notes are on the crystal's structure and ground state.", "Nearly all the compounds of Fr from which the hull is built are copies of like elements' compounds, so a missing competing phase is likelier than usual.", "The gap in r²SCAN is typically 20 to 30% too narrow, by our tests."], "structure": {"cell": {"a": 8.297, "c": 12.052}, "sites": [["Fr", "4a", 0, 0, 0.25], ["Fr", "8h", 0.1764, 0.6764, 0], ["Be", "4b", 0, 0.5, 0.25], ["H", "4c", 0, 0, 0], ["H", "16l", 0.1028, 0.6028, 0.3212]], "relaxed_in": "r²SCAN", "starting_structure": "a guess, made by putting other elements into another crystal's structure, with its cell estimated from like compounds, by learned potentials and a fit to DFT's volumes"}, "values": {"electron_mass_mₑ": 0.76, "electron_masses_by_direction_mₑ": {"in the ab plane": 0.83, "along c": 0.64}, "electron_density_of_states_mass_mₑ": 1.8, "effective_density_of_conduction_states_at_300_K_per_cm3": 6.1e+19, "conduction_bottom_at": "near k = (0.13, 0.13, 0)", "distance_to_the_next_conduction_band_eV": 0.01, "hole_mass_mₑ": 0.65, "hole_masses_by_direction_mₑ": {"in the ab plane": 0.77, "along c": 0.5}, "hole_density_of_states_mass_mₑ": 0.64, "effective_density_of_valence_states_at_300_K_per_cm3": 1.3e+19, "valence_top_at": "Γ", "distance_to_the_next_valence_band_eV": 1.34}, "ground_state": {"method": "r²SCAN", "program": "dft", "energy_above_hull_meV_per_atom": 10, "magnetic_order": "none"}, "run_times": {"this_property": ["r²SCAN single point with band energies, 3 runs (18 atoms, 3×3×3 k-mesh): from 17 s (bands at 1 k-point) to 28 s (bands at 18 k-points) on 4 vCPUs (Intel Xeon), summing to 72 s.", "r²SCAN single point with band energies, 4 runs (18 atoms, 3×3×3 k-mesh): from 17 s (bands at 91 k-points) to 79 s (bands at 320 k-points) on 16 vCPUs (Intel Xeon), summing to 3.3 min.", "BoltzTraP2, band interpolation and Boltzmann transport (18 atoms, 6 bands, 258 irreducible k-points): 6 s on 4 vCPUs (AMD EPYC).", "Together these used 58 vCPU-minutes."]}}